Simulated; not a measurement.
{"formula": "CuRuF7", "space_group": "Imma", "property": "surface energy and band edges", "of": {"face": "(0 1 0)", "terminations": ["CuF, with 2 F at 1.44 Å beneath it as cut", "2 F, with F at 0.97 Å beneath it as cut"]}, "method": {"name": "r²SCAN on a slab", "program": "dft"}, "notes": ["The cut breaks 8.3 Cu–F (2.07 to 2.11 Å) bonds per nm², for the two new faces together.", "The slab's two sides differ, so its energy and stress are their means, and any pair of numbers is in the order of the terminations.", "The slab is bare and stoichiometric. A learned potential (PET-OMat) chose its cut.", "The remaining notes are on the crystal's structure and ground state.", "r²SCAN can choose the wrong magnetic order, or give one to a crystal that really has none."], "caution": "Some of these results are doubtful; see the notes after them.", "structure": {"cell": {"a": 7.013, "b": 11.051, "c": 6.851}, "sites": [["Cu", "4c", 0.25, 0.25, 0.25], ["Ru", "4a", 0, 0, 0], ["F", "4e", 0, 0.25, 0.3334], ["F", "8h", 0, 0.0315, 0.7361], ["F", "16j", 0.1894, 0.1193, 0.0385]], "relaxed_in": "r²SCAN", "starting_structure": "a guess, made by putting other elements into another crystal's structure, and relaxing or resizing it with learned potentials", "slab": {"atoms": 72, "thickness_A": 22.1, "surface_cell": {"a": 7.01, "b": 6.85, "gamma": 90.0}}}, "values": {"mean_surface_energy_J_per_m2": null, "ionisation_energy_eV": null, "electron_affinity_eV": null}, "ground_state": {"method": "r²SCAN", "program": "dft", "energy_above_hull_meV_per_atom": 0, "magnetic_order": "antiferromagnetic"}, "notes_on_the_results": {"notes": ["As cut, the slab has an electric field inside, from a polar cut or from charge that passes between its sides, and it wasn't relaxed. Another termination of this face needn't have one. Such a field tilts a slab's levels, and makes its energy depend on its thickness. So its figures are unreliable, and none is given as a value.", "The remaining notes are on the crystal's structure and ground state.", "In its magnetic order, a distortion strains the crystal by up to 0.7% and shifts atoms by up to 0.03 Å, which is averaged out in the structure that is given.", "Without a U, the gap in r²SCAN of a compound with moments on an open d shell can be several times too narrow.", "The ground state leaves out spin–orbit coupling, which is strong on Ru, and can change or remove the moments, and with them the order and any gap."], "on_the_method": {"known_error": "None applies, since it gives no value."}}, "run_times": {"this_property": ["The learned potential PET-OMat, first guess at the structure, which DFT may not use (18 atoms): 15 s on 4 vCPUs (Intel Xeon).", "The learned potential PET-OMat, screening and relaxations of candidate slabs, 7 runs: from 66 s (at most 96 atoms, 1 face) to 6.7 min (at most 96 atoms, 12 faces) on 16 vCPUs, summing to 17 min.", "r²SCAN single point, 32 runs (spin-polarised): from 9 s (18 atoms, 45 k-points) to 39 min (90 atoms, 64 k-points, cell with vacuum) on 16 vCPUs, summing to 3.9 h.", "r²SCAN single point (108 atoms, 40 k-points, spin-polarised, cell with vacuum): 16 min on 32 vCPUs (Intel Xeon).", "r²SCAN relaxation in a fixed cell, 2 runs (9 k-points, spin-polarised, cell with vacuum): 3.4 min (54 atoms, 11 steps) and 8.3 min (90 atoms, 8 steps) on 16 vCPUs (Intel Xeon).", "r²SCAN single point with band energies (90 atoms, 16 k-points, bands at 20 k-points, spin-polarised, cell with vacuum): 7.1 min on 16 vCPUs (Intel Xeon).", "r²SCAN single point with band energies (18 atoms, 3×3×3 k-mesh, bands at 1 k-point, spin-polarised): 35 s on 4 vCPUs (Intel Xeon).", "HSE06 single point with band energies (18 atoms, 3×3×3 k-mesh, bands at 4 k-points, spin-polarised): 67 s on 16 vCPUs (Intel Xeon).", "HSE06 single point (54 atoms, 9 k-points, spin-polarised, cell with vacuum): 6.4 min on 16 vCPUs (Intel Xeon).", "Together these used 82 vCPU-hours.", "These runs were for 9 cuts of its faces together."]}}